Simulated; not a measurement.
{"formula": "RhPd3Ge2", "space_group": "Pmc2_1", "property": "Bader charges", "method": {"name": "r²SCAN, with Bader's analysis of the density", "program": "our DFT code", "known_error": "In our tests on over 100 crystals, our DFT code's and VASP's mean charges of an element differed by 0.01 e in the median, and by about 0.3 e at most, in perchlorates, where our DFT code's match a calculation with all the electrons."}, "notes": ["Sites are numbered by element in the order of the structure's list, and are given only where an element's atoms differ by 0.05 e or more.", "A Bader charge is not an oxidation state: in a salt it's usually smaller, and in an alloy it also counts how the atoms share the space.", "Our own script averages the atoms' charges, and gives any maximum of the density on a bond between two like atoms of a non-metal or metalloid to those atoms.", "Electrons between the atoms, as in an electride, count as an atom's unless the density has a maximum there."], "values": {"mean_charges_e": {"Rh": -0.21, "Pd": -0.25, "Ge": 0.48}, "charges_of_unlike_sites_e": {"Pd1": -0.15, "Pd2": -0.31, "Pd3": -0.28}, "mean_basin_volumes_Å3": {"Pd": 15.6, "Rh": 16.3, "Ge": 12.6}}, "structure": {"cell": {"a": 3.921, "b": 7.627, "c": 5.911}, "sites": [["Pd", "2a", 0, 0.0723, 0], ["Pd", "2a", 0, 0.313, 0.3933], ["Pd", "2b", 0.5, 0.1815, 0.6869], ["Rh", "2b", 0.5, 0.4274, 0.0716], ["Ge", "2a", 0, 0.3746, 0.8084], ["Ge", "2b", 0.5, 0.1368, 0.2662]], "relaxed_in": "r²SCAN", "starting_structure": "a guess, made by putting other elements into a known structure and scaling its cell"}, "ground_state": {"method": "r²SCAN", "program": "our DFT code", "energy_above_hull_meV_per_atom": 17, "magnetic_order": "none"}, "run_times": {"this_property": ["Our DFT code, r²SCAN single point with Bader charges (12 atoms, 500 k-points): 2.8 min on 4 vCPUs (Intel Xeon)."]}}